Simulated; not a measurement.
{"formula": "CuGa5S8", "space_group": "C2", "property": "elastic stiffness", "method": {"name": "r²SCAN, from the stresses under strains of about 1% with the atoms relaxed, at 0 K", "program": "dft", "known_error": "In our tests of r²SCAN on semiconductors and insulators without moments, the bulk modulus was typically 6% from the measured one (167 crystals), and the shear modulus 4%, mostly too high (57)."}, "notes": ["The constants are the independent ones, in Voigt's notation, with x along a and y in the plane of a and b.", "The first three moduli are a polycrystal's, as Hill's means of Reuss's and Voigt's bounds, and they give the sound speeds and the Debye temperature. The hydrostatic bulk modulus is a single crystal's, in the limit of zero pressure. The minimum conductivity is Cahill's estimate of what vibrations alone would carry in the same solid fully disordered, at high temperature, and isn't the crystal's.", "An elastically stable crystal can still have unstable vibrations.", "The remaining notes are on the crystal's structure and ground state.", "r²SCAN puts Cu's and Ag's filled d levels too high, so such a compound's gap is typically 0.6 to 1.1 eV too narrow, and can close."], "structure": {"cell": {"a": 7.456, "b": 10.42, "c": 7.452, "beta": 90.22}, "sites": [["Cu", "2a", 0, 0, 0], ["Ga", "2a", 0, 0.5124, 0], ["Ga", "2b", 0, 0.5002, 0.5], ["Ga", "2b", 0, 0.9876, 0.5], ["Ga", "4c", 0.2368, 0.7505, 0.2433], ["S", "4c", 0.0011, 0.3717, 0.2482], ["S", "4c", 0.012, 0.8708, 0.7521], ["S", "4c", 0.2472, 0.1271, 0.4948], ["S", "4c", 0.2471, 0.1297, 0.006]], "relaxed_in": "r²SCAN", "starting_structure": "a guess, made by putting other elements into another crystal's structure, and relaxing or resizing it with learned potentials"}, "values": {"bulk_modulus_GPa": 51.9, "shear_modulus_GPa": 32.1, "young_modulus_GPa": 79.8, "poisson_ratio": 0.24, "elastically_stable": true, "elastic_constants_GPa": {"C11": 103, "C12": 39.7, "C13": 11.3, "C22": 81.9, "C23": 39.3, "C33": 103, "C44": 43.7, "C55": 19.4, "C66": 44.0, "C15": 0.3, "C25": 0.0, "C35": -0.2, "C46": 0.2}, "density_g_per_cm3": 3.84, "hydrostatic_bulk_modulus_GPa": 51.9, "bulk_modulus_bounds_GPa": [51.9, 52.0], "shear_modulus_bounds_GPa": [29.6, 34.6], "universal_anisotropy_index": 0.85, "bulk_over_shear_modulus": 1.62, "young_moduli_along_x_y_z_GPa": [82.7, 54.5, 83.3], "linear_compressibilities_along_x_y_z_per_TPa": [6.81, 5.64, 6.82], "longitudinal_sound_speed_km_per_s": 4.97, "transverse_sound_speed_km_per_s": 2.89, "mean_sound_speed_km_per_s": 3.21, "debye_temperature_K": 348, "minimum_lattice_thermal_conductivity_W_per_m_K": 0.79}, "ground_state": {"method": "r²SCAN", "program": "dft", "energy_above_hull_meV_per_atom": 0, "magnetic_order": "none"}, "run_times": {"this_property": ["r²SCAN relaxation in a fixed cell for the elastic constants, 9 runs (14 atoms, 60 k-points): from 12 s (3 steps) to 21 s (5 steps) on 16 vCPUs (AMD EPYC), summing to 2.5 min."]}}